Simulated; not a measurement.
{"title": "Nb dissolved in Ti₂AlN", "series": ["Guests in Ti₂AlN, between the sites", "Guests in Ti₂AlN, on the Al site", "Guests in Ti₂AlN, on the Ti site", "Nb in conducting nitrides, between the sites", "Nb in conducting nitrides, on a metal's site"], "method": "Plane-wave PAW DFT in our DFT code, in a neutral periodic cell of the ideal crystal, of fixed size, at 0 K, with no zero-point energy or spin–orbit coupling. The learned potential PET-OMat-S 1.0 proposed starting structures, and gives none of the values. r²SCAN relaxed them with quicker settings: a 2×2×2 k-mesh, a smearing of 0.2 eV, coarser grids, larger cores for a host's late metals, and plane waves that fade out around 390 eV. r²SCAN's energies are single points at those structures, on a 6×6×5 mesh (interpolated from a coarser one) with that cutoff at 510 eV and a search for lower electronic and magnetic states, and are extrapolated from a smearing of 0.1 eV to none. PBEsol, RPBE and optB86b-vdW gave single points on the coarse mesh, with spin only where r²SCAN has moments and with those structures stretched to each one's own lattice, and take r²SCAN's correction for the mesh.", "definitions": "A solution energy is that of putting one guest atom in the crystal, and is positive where that costs energy. The guest comes from body-centred cubic Nb. A removed host atom joins its own pure element (hexagonal close-packed Ti; face-centred cubic Al; N₂ gas), so energies for different sites aren't for one equilibrium. A relaxation volume is by how much the defect would swell the crystal at a fixed shape (which the bulk modulus also assumes), from the cell's pressure. The strain energy is roughly what that swelling would take off the solution energy, and hasn't been taken off.", "known_errors": "These solution energies haven't been checked against measurements. In tests, a final mesh 1.6 times as dense moved 9 solution energies by 0.03 eV on average (0.9% of their size, and 0.06 eV at most). Cells of twice the size moved 15 solution energies by 0.05 eV on average (1.4% of their size, and 0.19 eV at most). VASP in our DFT code's place moved 9 solution energies by 0.01 eV on average (0.3% of their size, and 0.03 eV at most).", "host": {"name": "Ti₂AlN", "structure": "layered MAX phase", "space_group": "P6_3/mmc (194)", "r²SCAN lattice constants, Å": [2.977, 2.977, 13.621], "r²SCAN bulk modulus, GPa": 167, "supercell": "128 sites, at least 11.91 Å from their images", "formation energy, eV per atom": {"r²SCAN": -1.3, "PBEsol": -1.29, "RPBE": -1.07, "optB86b-vdW": -1.28}, "r²SCAN mean Bader charges, e": {"Ti": 1.36, "Al": -0.84, "N": -1.88}}, "sites": {"on the Ti site": {"solution energy, eV": {"against pure Ti": {"r²SCAN": 0.87, "PBEsol": 0.85, "RPBE": 0.78, "optB86b-vdW": 0.85}}, "agreement": "r²SCAN, PBEsol, RPBE and optB86b-vdW put it from 0.78 to 0.87 eV, a spread of 10% of r²SCAN's value.", "in r²SCAN": {"guest's nearest atoms' distances, Å": {"N": [2.16, 2.16, 2.16], "Al": [2.8, 2.8, 2.8]}, "guest's Bader charge, e": 0.75, "guest's Bader volume, Å³": 15.9, "guest's moment, μB": 0.0, "relaxation volume, Å³": 2.0, "those distances in the perfect crystal, Å": {"N": [2.08, 2.08, 2.08]}, "guest's distance from the site, Å": 0.07, "largest move of a host atom, Å": 0.04, "strain energy of the fixed cell, eV": 0.0, "atoms around the guest (x y z from it, Å)": "N 0.00 1.74 1.27; N 1.51 -0.88 1.27; N -1.52 -0.87 1.27; Al 1.51 0.87 -2.19; Al 0.00 -1.75 -2.19; Al -1.52 0.87 -2.19; Ti 1.48 0.86 2.40; Ti -0.01 -1.73 2.41; Ti -1.50 0.86 2.41; Ti -1.49 -2.58 0.07; Ti 1.49 -2.58 0.07; Ti -2.98 0.00 0.07; Ti 1.49 2.58 0.07; Ti 2.98 0.00 0.07; Ti -1.49 2.58 0.07"}}, "on the Al site": {"solution energy, eV": {"against pure Al": {"r²SCAN": 1.13, "PBEsol": 1.3, "RPBE": 1.2, "optB86b-vdW": 1.28}}, "agreement": "r²SCAN, PBEsol, RPBE and optB86b-vdW put it from 1.13 to 1.30 eV, a spread of 15% of r²SCAN's value.", "in r²SCAN": {"guest's nearest atoms' distances, Å": {"Ti": [2.83, 2.83, 2.83, 2.83, 2.83, 2.84], "Al": [2.96, 2.96, 2.97, 2.97, 2.97, 2.97]}, "guest's Bader charge, e": -0.83, "guest's Bader volume, Å³": 23.3, "guest's moment, μB": 0.0, "relaxation volume, Å³": 2.8, "those distances in the perfect crystal, Å": {"Ti": [2.82, 2.82, 2.82, 2.82, 2.82, 2.82], "Al": [2.98, 2.98, 2.98, 2.98, 2.98, 2.98]}, "guest's distance from the site, Å": 0.01, "largest move of a host atom, Å": 0.03, "strain energy of the fixed cell, eV": 0.0, "atoms around the guest (x y z from it, Å)": "Ti 1.47 -0.86 -2.25; Ti -0.01 1.71 -2.25; Ti 1.47 -0.86 2.26; Ti -0.01 1.71 2.26; Ti -1.49 -0.86 -2.25; Ti -1.49 -0.86 2.25; Al 2.96 -0.03 0.00; Al 1.45 2.58 0.00; Al 1.50 -2.56 0.00; Al -1.47 2.58 0.00; Al -1.52 -2.55 0.00; Al -2.97 -0.04 0.00"}}, "added, as an interstitial": {"solution energy, eV": {"r²SCAN": 3.15, "PBEsol": 3.45, "RPBE": 3.2, "optB86b-vdW": 3.29}, "agreement": "r²SCAN, PBEsol, RPBE and optB86b-vdW put it from 3.15 to 3.45 eV, a spread of 10% of r²SCAN's value.", "in r²SCAN": {"form": "The guest is on a site of Al, 0.01 Å from its centre. Empty or shared site: Al (6.0 Å from the guest). An atom of Al (4.6 Å from the guest) lies off the sites, 2.33 Å from an atom of Al. An atom of Al (5.2 Å from the guest) lies off the sites, 2.33 Å from an atom of Al.", "guest's nearest atoms' distances, Å": {"Al": [2.69, 2.72, 2.91, 2.96, 2.97, 3.05], "Ti": [2.84, 2.84, 2.86, 2.87, 2.87, 2.87]}, "guest's moment, μB": 0.0, "relaxation volume, Å³": 16.0, "atoms around the guest (x y z from it, Å)": "Al -1.79 2.01 0.00; Al 1.28 -2.40 0.00; Ti 1.48 0.85 2.26; Ti 1.48 0.85 -2.26; Ti -0.01 -1.71 2.30; Ti -0.01 -1.71 -2.30; Ti -1.48 0.82 2.31; Ti -1.48 0.82 -2.32; Al 1.55 2.47 0.00; Al -1.47 -2.57 0.00; Al 2.97 0.03 0.00; Al -3.04 -0.19 0.00", "strain energy of the fixed cell, eV": 0.08}}}, "run_times": ["r²SCAN relaxation of the perfect supercell, in our DFT code (128 atoms): 70 s on 16 vCPUs (AMD EPYC).", "r²SCAN single points at the full cutoff, on the fine mesh with a search for lower electronic states, and on the coarse mesh, in our DFT code (128 atoms): 373 s on 32 vCPUs (AMD EPYC).", "single points in PBEsol, RPBE, optB86b-vdW, in our DFT code (128 atoms): 147 s on 8 vCPUs (AMD EPYC).", "relaxations of a reference crystal or molecule in each functional, in our DFT code, 10 runs (1 to 8 atoms): 6 to 39 s each on 8 vCPUs (AMD EPYC, Intel Xeon).", "a search for single sites' forms with the learned potential PET-OMat-S 1.0, which only proposes structures, 2 runs (128 atoms): 60 to 66 s each on 4 vCPUs (AMD EPYC).", "r²SCAN relaxations of one site, in our DFT code, 2 runs (128 atoms): 238 to 262 s each on 8 vCPUs (AMD EPYC 9755).", "r²SCAN single points at the full cutoff, on the fine mesh with a search for lower electronic states, and on the coarse mesh, in our DFT code, 6 runs (128 to 129 atoms): 39 to 52 s each on one H100.", "single points in PBEsol, RPBE, optB86b-vdW, in our DFT code, 3 runs (128 to 129 atoms): 12 to 28 s each on one H100.", "a search for forms and paths with the learned potential PET-OMat-S 1.0, which only proposes structures, 2 runs (129 atoms): 1,486 to 1,493 s each on 8 vCPUs (Intel Xeon).", "a stretch of the search for the lowest path, which is many r²SCAN relaxations and elastic bands, in our DFT code, 2 runs (129 atoms): 562 to 703 s each on one H100."]}